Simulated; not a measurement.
{"formula": "Sc3Ni7B2", "space_group": "P6_3/mmc", "property": "orbital make-up of the electronic states", "method": {"name": "r²SCAN, with Löwdin's projections of the states", "program": "our DFT code", "known_error": "In our tests on 61 crystals, our DFT code and VASP agreed within 0.05 eV on a centre and 1 point on a share nine times in ten, but another choice of orbitals often changes a share by 10 to 60% of itself, and typically moves a centre by 0.1 eV, or by 0.3 for an early metal's d and 0.7 for a metal's p."}, "notes": ["Our DFT code projects the states on free atoms' orbitals, made orthogonal by Löwdin's method, and our own script averages over energy, so counts and shares are approximate.", "A shell's centre is the mean energy of the middle 80% of its filled states, over all its element's atoms, and its marks are the means around their 10% and 90% points. Its count includes its share of the bonds, so a formally empty shell has one too.", "Energies are from the Fermi level, and states are counted down to −12 eV, or −17 for Sc 3d and B 2p. A shell may have gaps between its marks, so its centre is a mean and needn't be a level. Weight in a distant band can pull a mark far out, and the centre too.", "Densities of states are of both spins, and are converged to about 5%, except beside narrow peaks and in dips. Those at the Fermi level are averaged over about 0.1 eV, so beside a steep edge they take in its tail.", "The rest of the states lies in shells that aren't named, such as most elements' outer s, or in no orbital, as between the atoms. Most metals' empty p shells aren't projected on, so their neighbours' counts and shares take in part of that weight.", "The d shell of Sc is wide enough to take in part of the neighbours' states, so its weight in the filled states and at the Fermi level can be too high."], "structure": {"cell": {"a": 4.886, "c": 13.823}, "sites": [["Sc", "2c", "1/3", "2/3", 0.25], ["Sc", "4f", "1/3", "2/3", 0.0329], ["Ni", "2a", 0, 0, 0], ["Ni", "12k", 0.1661, 0.3322, 0.6462], ["B", "2b", 0, 0, 0.25], ["B", "2d", "1/3", "2/3", 0.75]], "relaxed_in": "r²SCAN", "starting_structure": "a guess, made by putting other elements into another crystal's structure, and relaxing or resizing it with learned potentials"}, "values": {"filled_shells": {"Sc 3d": {"electrons_per_atom": 1.9, "centre_eV": -2.44, "lower_mark_eV": -5.0, "upper_mark_eV": -0.5}, "Ni 3d": {"electrons_per_atom": 8.8, "centre_eV": -2.51, "lower_mark_eV": -4.3, "upper_mark_eV": -1.1}, "B 2p": {"electrons_per_atom": 2.8, "centre_eV": -4.66, "lower_mark_eV": -7.0, "upper_mark_eV": -1.3}}, "states_at_the_fermi_level_per_eV_per_atom": 0.48, "mean_states_per_eV_per_atom_in_ranges_from_the_fermi_level": {"−1.5 to 0 eV": 0.78, "−0.3 to 0 eV": 0.38, "0 to 0.3 eV": 0.53, "0 to 1.5 eV": 0.82}, "shares_at_the_fermi_level_percent": {"Ni 3d": 48, "Sc 3d": 25, "B 2p": 9, "the rest": 17}, "states_at_the_fermi_level_per_eV_per_atom_of_its_element": {"Sc 3d": 0.48, "Ni 3d": 0.4, "B 2p": 0.27}}, "ground_state": {"method": "r²SCAN", "program": "our DFT code", "energy_above_hull_meV_per_atom": 0, "magnetic_order": "none"}, "notes_on_the_results": {"notes": ["Within 1.5 eV of the Fermi level the density of states, per eV and atom and averaged over about 0.1 eV, is highest (2.03) at the lower end of that range. Within 1.5 eV of the Fermi level it is lowest (0.35) at −0.20 eV."]}, "run_times": {"this_property": ["Our DFT code, r²SCAN single point with density of states (24 atoms, 243 k-points, 1,280-point k-mesh for the density of states): 35 s on 16 vCPUs (AMD EPYC)."]}}